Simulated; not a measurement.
{"material": "Pmmn Ag₃Sn(100) on P6₃22 SrTa₄O₁₁(11-20)", "family": "metals on semiconductors and insulators", "design": {"substrate": "SrTa4O11", "film": "Ag3Sn", "fit": 1}, "method": "One abrupt interface between two stoichiometric slabs in vacuum, at 0 K, with the film strained to the substrate. Indices are on the axes of each space group's standard setting. Each crystal was relaxed beforehand in r²SCAN+rVV10 in VASP. The learned potential PET-MAD ranked its faces and endings, and with D3 chose the arrangement, and but for magnetic metals and some other magnets set the film's thinning and inner displacements and each slab's far face, which DFT holds as they are. r²SCAN+rVV10 in our DFT code (PAW, 480 eV, dipole correction) relaxed up to 6 Å on each side of the interface, and the same atoms of each slab alone, for up to three pairs of endings. The values are those of the pair with the highest work of separation less the cost of its two cuts, which is the potential's less what the bare slabs gain in DFT. That pair's bare substrate is then looked up in a table, made once beforehand, of the slabs that this library's calculations relaxed for the same cut of that face. The lowest in the same cell and on the same k-mesh is taken, unless one on another mesh, or in a smaller cell that tiles this one, is clearly lower. Any with more paired anions is passed over. The table's slab is run as it stands, in this cell and on this k-mesh, and here it's 0.21 J/m² lower than the search's own. So the work of separation, the substrate's bare levels and the dipole are that slab's. The bare film is the search's own, and may not be its lowest. The field that carries the joined cell's band edges to the interface is still fitted with the search's own slab. Band edges are those of the unstrained bulk crystals in HSE06, plus any spin–orbit shift, lined up by the atoms' potentials in each slab's middle, and followed to the interface along any field there. The spin–orbit shifts of SrTa₄O₁₁ are from r²SCAN in VASP.", "check_against_measurements": {"summary": "The barriers were compared with published measurements on 249 pairs, whatever face was measured and with a pair's two barriers related by its measured gap, and were 0.45 eV off for electrons and 0.53 for holes (root mean square), with the largest misses on wide gaps. Their differences between two substrates under one metal beat predicting none, though for electrons only narrowly without the gaps of over 5 eV, but those between two metals on one substrate didn't: they were 0.44 eV off against 0.38, though 70% of those measured at 0.2 eV or more had the right sign. The works were compared with those of 62 pairs, mostly from liquid drops on ceramics or glass and then raised by 28% (the median by which the solid metals' calculated surface energies exceed their liquids' measured surface tensions), and were 0.76 J/m² too high on average, most of all on nitrides, SiC and diamond, and their differences were worse than predicting none (1.04 against 0.54 J/m²). The dipole is unchecked. Where two metals' barriers were calculated to differ by 0.65 eV or more, the measured difference was typically a third of that, so a ranking of metals is the calculation's, and may not hold in real contacts. The 25 electron barriers that were calculated at 0.6 eV or less, with 1.5 eV or more for holes, were 0.5 eV too low on average. About a fifth of the library was added after this comparison: most of its magnets, ordered alloys and semimetals, every crystal of over 24 atoms, and those with Pr, Nd or a noble gas. Eleven electron barriers with those metals, seven of them Cr's, were then 0.77 eV off, or 0.43 without Cr on BN, which was 2.2 eV too low. Three more were stopped unfinished.", "properties": {"electron barrier": {"bar": "missed, with an error in a change of substrate of 0.63 eV, against a bar of 0.40 and 1.31 for predicting no change", "least_change_taken_as_resolved": "0.65 eV"}, "hole barrier": {"bar": "missed, with an error in a change of substrate of 0.80 eV, against a bar of 0.40 and 1.71 for predicting no change", "least_change_taken_as_resolved": "0.8 eV"}}, "failed": {"a barrier's change between two metals on one substrate": "an error of 0.44 eV, against a bar of 0.40 and 0.38 for predicting no change", "work of separation": "an error in a change of 1.04 J/m², against a bar of 0.45 and 0.54 for predicting no change"}}, "known_limit": "Against measurements of liquid metals on crystals with a gap, this method's works of separation did worse than predicting no change. They are those of ideal, clean faces, and can be many times the measured ones, above all on diamond, SiC and nitrides.", "warnings": ["Only those faces of SrTa₄O₁₁ that have small cells were tried, so it may have one of lower energy.", "Nothing tests how far the two crystals would react in time, or whether this interface could be grown. Other faces, endings or oxygen contents can give very different values."], "caution": "Some of these results are doubtful; see the notes after them.", "substrate": {"formula": "SrTa4O11", "space_group": "P6_322", "lattice_lengths_A": [6.243, 6.243, 12.349], "face": "(11-20)", "cells_in_the_ending": 1, "outer_planes_before_relaxing": "TaO₄, Sr₂Ta₂O₄ at 0.9 Å, TaO₄ at 1.6 Å, Ta₂O₂ at 1.9 Å (the cut goes through a plane of Ta₃O₆, and leaves it partly filled, with TaO₄)", "on_the_relaxed_bare_face": "each element's outermost atom lies at a depth of 0.0 Å for O, 1.2 Å for Ta and 1.5 Å for Sr", "hse06_gap_eV": 4.9, "r2scan_rvv10_gap_without_spin_orbit_coupling_eV": 4.09, "spin_orbit_coupling_included": true, "bare_ionisation_energy_eV": 7.58, "bare_electron_affinity_eV": 2.68}, "film": {"formula": "Ag3Sn", "space_group": "Pmmn", "lattice_lengths_A": [4.764, 6.022, 5.165], "face": "(100)", "cells_in_the_ending": 1, "outer_planes_before_relaxing": "Ag₃Sn, Ag₃Sn at 2.4 Å", "on_the_relaxed_bare_face": "each element's outermost atom lies at a depth of 0.0 Å for Sn and 0.2 Å for Ag", "note": "The lattice lengths are the unstrained crystal's, and the bare levels the strained film's.", "bare_work_function_eV": 4.46}, "fit": "4 cells of Ag₃Sn(100) on 1 of SrTa₄O₁₁(11-20), with [001] along [1-100], in 133.5 Å² and 272 atoms; the film is strained by +4.7% and +2.5% in the plane and −3.4% along its normal", "values": {"electron_barrier_eV": 1.45, "hole_barrier_eV": 3.45, "work_of_separation_J_per_m2": 0.52, "shortest_distance_across_A": 2.06, "interface_dipole_eV": 0.33}, "standard_errors": {}, "definitions": {"electron_barrier_eV": "The substrate's conduction edge less the Fermi level.", "hole_barrier_eV": "The Fermi level less the substrate's valence edge.", "work_of_separation_J_per_m2": "The energy to part the interface into two relaxed slabs, with the film still strained.", "shortest_distance_across_A": "The shortest distance between an atom of the substrate and one of the film.", "interface_dipole_eV": "How far joining raises the film's levels against the substrate's, from where a common vacuum level puts them."}, "search": ["the learned potential PET-MAD, with D3's dispersion, relaxed 30 placings of 3 pairs of endings, and has a work of separation of 0.76 J/m² for this one, against its own bare slabs", "SrTa₄O₁₁ ends, before relaxing and in one cell of its face, in TaO₄, Sr₂Ta₂O₄ at 0.9 Å, TaO₄ at 1.6 Å, Ta₂O₂ at 1.9 Å (the cut goes through a plane of Ta₃O₆, and leaves it partly filled, with TaO₄)", "Ag₃Sn ends, before relaxing and in one cell of its face, in Ag₃Sn, Ag₃Sn at 2.4 Å"], "other_endings": ["with SrTa₄O₁₁ ending in O₃, Ta₃O₂ at 0.5 Å, O₄ at 0.9 Å, Sr₂Ta₂O₄ at 1.5 Å (the cut goes through a plane of O₆, and leaves it partly filled, with O₃), the search's own cells rank 0.03 J/m² behind in the same DFT, and that pair was taken no further", "with SrTa₄O₁₁ ending in Ta₂O₂, O₆ at 0.6 Å, Ta₃O₂ at 1.2 Å, O₄ at 1.5 Å (the cut goes through a plane of Ta₃O₄, and leaves it partly filled, with Ta₂O₂), the search's own cells rank 0.09 J/m² behind in the same DFT, and that pair was taken no further"], "bonding": "shortest distance across 2.06 Å (Sn–O, the film's atom first); contacts within 1.17 times their covalent radii and 0.7 Å of both atoms' shortest: Sn–O 3.0 per nm² at 2.06–2.39 Å, Ag–O 1.5 per nm² at 2.35–2.43 Å, Ag–Ta 4.5 per nm² at 2.85–3.54 Å, Sn–Ta 0.7 per nm² at 3.04 Å, Ag–Sr 3.0 per nm² at 3.11–3.63 Å", "structure": {"cell_A": [[10.814, 0.0, 0.0], [0.0, 12.349, 0.0], [0.0, 0.0, 44.8]], "symbols": "O O Ta Ta O O O O O O Ta Ta O O Ta O O O O Sr Sr Ta Ta O O O O O O O O Ta O O Ta Ta O O O O O O Ta Ta O O Ta O O O O Sr Sr Ta Ta O O O O O O O O Ta O O Ta Ta O O O O O O Ta Ta O O Ta O O O O Sr Sr Ta Ta O O O O O O O O Ta O O Ta Ta O O O O O O Ta Ta O O Ta O O O O Sr Sr Ta Ta O O O O O O O O Ta O O Ta Ta O O O O O O Ta Ta O O Ta O O O O Sr Sr Ta Ta O O O O O O O O Ta O O Ta Ta O O O O O O Ta Ta O O Ta O O O O Sr Sr Ta Ta O O O O O O O O Ta Ag Ag Ag Sn Ag Ag Ag Sn Ag Ag Ag Sn Ag Ag Ag Sn Ag Ag Ag Sn Ag Ag Ag Sn Ag Ag Ag Sn Ag Ag Ag Sn Ag Ag Ag Sn Ag Ag Ag Sn Ag Ag Ag Sn Ag Ag Ag Sn Ag Ag Ag Sn Ag Ag Ag Sn Ag Ag Ag Sn Ag Ag Ag Sn Ag Ag Ag Sn Ag Ag Ag Sn Ag Ag Ag Sn Ag Ag Ag Sn", "substrate_atoms": 192, "positions_from_the_learned_potential_A": [[8.73, 7.57, 7.26], [2.03, 4.92, 7.12], [8.78, 6.13, 8.28], [1.93, 6.27, 8.27], [10.76, 6.16, 8.6], [1.9, 8.2, 8.13], [8.76, 4.19, 8.1], [2.82, 1.15, 7.79], [7.8, 11.05, 7.94], [5.34, 0.02, 8.35], [7.13, 0.04, 8.93], [3.54, 12.29, 8.92], [7.7, 1.8, 8.74], [2.98, 10.53, 8.77], [10.78, 0.02, 9.61], [6.93, 6.25, 9.01], [3.68, 6.19, 9.13], [10.37, 1.72, 8.92], [0.31, 10.62, 9.01], [1.66, 3.03, 8.75], [8.95, 9.31, 9.23], [1.79, 9.23, 9.77], [8.83, 3.13, 9.72], [1.79, 0.53, 10.0], [8.98, 6.78, 10.12], [1.67, 5.4, 10.04], [8.95, 11.9, 10.01], [0.35, 8.09, 10.42], [10.28, 4.21, 10.41], [4.03, 0.09, 10.84], [6.68, 12.23, 10.82], [10.75, 6.11, 10.85], [2.99, 8.12, 10.78], [7.61, 4.27, 10.71], [3.31, 6.11, 11.03], [7.1, 6.24, 10.9], [5.27, 6.2, 11.28], [7.27, 8.12, 11.42], [3.47, 4.24, 11.48], [8.72, 1.86, 11.34], [1.96, 10.52, 11.36], [10.79, 0.05, 11.58], [2.02, 0.03, 11.99], [8.76, 12.35, 12.0], [2.34, 1.9, 12.14], [8.45, 10.45, 12.08], [5.38, 12.35, 12.3], [1.4, 6.25, 12.24], [9.63, 6.03, 12.4], [5.09, 1.91, 12.51], [5.72, 10.44, 12.53], [7.24, 3.15, 13.01], [3.55, 9.22, 13.0], [7.21, 9.23, 13.03], [3.59, 3.1, 13.04], [7.2, 0.49, 13.1], [3.62, 6.61, 13.05], [7.19, 5.78, 12.99], [3.59, 11.85, 13.1], [5.74, 8.08, 13.69], [5.07, 4.27, 13.69], [9.48, 0.0, 13.84], [1.33, 0.0, 13.84], [5.41, 6.17, 13.96], [8.48, 8.08, 14.03], [2.34, 4.27, 14.03], [8.88, 6.17, 14.19], [1.94, 6.17, 14.19], [10.81, 6.17, 14.61], [2.0, 8.08, 14.62], [8.81, 4.27, 14.62], [3.41, 1.91, 14.65], [7.41, 10.44, 14.65], [5.41, 0.0, 14.65], [7.34, 0.0, 15.08], [3.47, 0.0, 15.08], [7.74, 1.91, 15.23], [3.07, 10.44, 15.23], [10.81, 0.0, 15.31], [6.74, 6.17, 15.42], [4.07, 6.17, 15.42], [10.48, 1.91, 15.58], [0.34, 10.44, 15.58], [1.8, 3.09, 16.19], [9.01, 9.26, 16.19], [1.8, 9.26, 16.19], [9.01, 3.09, 16.19], [1.8, 0.43, 16.19], [9.01, 6.6, 16.19], [1.8, 5.75, 16.19], [9.01, 11.92, 16.19], [0.34, 8.08, 16.81], [10.48, 4.27, 16.81], [4.07, 0.0, 16.96], [6.74, 0.0, 16.96], [10.81, 6.17, 17.08], [3.07, 8.08, 17.15], [7.74, 4.27, 17.15], [3.47, 6.17, 17.31], [7.34, 6.17, 17.31], [5.41, 6.17, 17.73], [7.41, 8.08, 17.74], [3.41, 4.27, 17.74], [8.81, 1.91, 17.77], [2.0, 10.44, 17.77], [10.81, 0.0, 17.78], [1.94, 0.0, 18.2], [8.88, 0.0, 18.2], [2.34, 1.91, 18.35], [8.48, 10.44, 18.35], [5.41, 0.0, 18.43], [1.33, 6.17, 18.55], [9.48, 6.17, 18.55], [5.07, 1.91, 18.7], [5.74, 10.44, 18.7], [7.21, 3.09, 19.31], [3.6, 9.26, 19.31], [7.21, 9.26, 19.31], [3.6, 3.09, 19.31], [7.21, 0.43, 19.31], [3.6, 6.6, 19.31], [7.21, 5.75, 19.31], [3.6, 11.92, 19.31], [5.74, 8.08, 19.93], [5.07, 4.27, 19.93], [9.48, 0.0, 20.08], [1.33, 0.0, 20.08], [5.41, 6.17, 20.2], [8.48, 8.08, 20.28], [2.34, 4.27, 20.28], [8.88, 6.17, 20.43], [1.94, 6.17, 20.43], [0.01, 6.17, 20.85], [2.04, 8.08, 20.89], [8.82, 4.26, 20.87], [3.39, 1.93, 20.91], [7.41, 10.42, 20.92], [5.39, 0.0, 20.89], [7.37, 12.33, 21.3], [3.44, 0.02, 21.28], [7.76, 1.9, 21.47], [3.07, 10.45, 21.49], [10.8, 12.34, 21.58], [6.77, 6.17, 21.7], [4.11, 6.19, 21.71], [10.5, 1.91, 21.81], [0.34, 10.42, 21.81], [1.79, 3.07, 22.42], [9.05, 9.3, 22.41], [1.78, 9.26, 22.41], [9.05, 3.05, 22.38], [1.79, 0.43, 22.46], [9.02, 6.68, 22.39], [1.85, 5.72, 22.43], [9.01, 11.93, 22.48], [0.36, 8.09, 23.07], [10.49, 4.24, 23.0], [4.01, 0.1, 23.22], [6.64, 12.35, 23.12], [10.77, 6.16, 23.37], [3.13, 8.14, 23.44], [7.71, 4.21, 23.36], [3.4, 6.28, 23.55], [7.51, 6.08, 23.57], [5.42, 6.25, 24.0], [7.56, 8.09, 24.13], [3.37, 4.28, 24.08], [8.82, 1.94, 24.05], [2.06, 10.39, 24.03], [0.08, 12.32, 24.03], [2.1, 12.24, 24.53], [9.11, 0.14, 24.69], [2.34, 1.89, 24.8], [8.57, 10.54, 24.87], [5.44, 0.03, 24.57], [1.38, 6.12, 24.72], [9.43, 6.11, 24.64], [5.11, 1.99, 24.94], [5.78, 10.39, 24.8], [7.3, 3.14, 25.52], [3.57, 9.29, 25.6], [7.19, 9.37, 25.41], [3.66, 3.07, 25.44], [7.05, 0.43, 25.68], [3.61, 6.63, 25.61], [7.19, 5.63, 25.52], [3.86, 11.85, 25.6], [5.81, 8.15, 26.21], [4.97, 4.32, 26.27], [9.62, 0.49, 26.4], [1.43, 12.02, 26.27], [5.48, 6.22, 26.07], [1.94, 3.42, 37.43], [4.52, 1.83, 37.43], [4.53, 5.02, 37.43], [1.88, 6.51, 37.68], [5.48, 6.51, 35.18], [2.74, 1.82, 35.19], [2.74, 5.02, 35.19], [5.44, 3.42, 35.2], [1.9, 3.42, 32.88], [4.52, 1.88, 32.88], [4.53, 4.96, 32.88], [1.84, 6.51, 32.88], [5.46, 6.46, 30.69], [2.73, 2.02, 30.65], [2.58, 5.04, 30.56], [5.5, 3.35, 30.64], [1.98, 3.43, 27.96], [4.42, 1.91, 28.34], [4.43, 4.94, 28.55], [1.73, 6.02, 26.77], [1.94, 9.6, 37.43], [4.52, 8.0, 37.43], [4.53, 11.19, 37.43], [1.88, 0.34, 37.68], [5.48, 0.34, 35.18], [2.74, 7.99, 35.19], [2.74, 11.2, 35.19], [5.44, 9.6, 35.2], [1.9, 9.6, 32.88], [4.52, 8.06, 32.88], [4.53, 11.13, 32.88], [1.84, 0.33, 32.88], [5.35, 0.35, 30.64], [2.73, 8.04, 30.69], [2.64, 11.06, 30.43], [5.35, 9.65, 30.53], [1.39, 8.23, 28.29], [4.38, 7.82, 28.52], [4.5, 11.33, 28.29], [1.92, 0.46, 28.09], [7.34, 3.42, 37.43], [9.93, 1.83, 37.43], [9.94, 5.02, 37.43], [7.29, 6.51, 37.68], [0.07, 6.51, 35.18], [8.15, 1.82, 35.19], [8.15, 5.02, 35.19], [0.03, 3.42, 35.2], [7.31, 3.42, 32.88], [9.93, 1.88, 32.88], [9.93, 4.96, 32.88], [7.25, 6.51, 32.88], [10.77, 6.6, 30.44], [8.38, 1.57, 30.58], [8.29, 4.95, 30.67], [0.1, 3.42, 30.42], [7.49, 3.22, 28.6], [10.11, 1.92, 28.18], [9.96, 4.91, 28.15], [7.37, 6.26, 28.38], [7.34, 9.6, 37.43], [9.93, 8.0, 37.43], [9.94, 11.19, 37.43], [7.29, 0.34, 37.68], [0.07, 0.34, 35.18], [8.15, 7.99, 35.19], [8.15, 11.2, 35.19], [0.03, 9.6, 35.2], [7.31, 9.6, 32.88], [9.93, 8.06, 32.88], [9.93, 11.13, 32.88], [7.25, 0.33, 32.88], [0.11, 0.22, 30.44], [8.07, 8.07, 30.57], [8.17, 11.07, 30.63], [10.78, 9.58, 30.35], [7.13, 9.81, 28.29], [9.4, 8.19, 27.99], [9.63, 11.19, 28.19], [7.03, 0.37, 27.9]], "relaxed_positions_A": [[8.73, 7.57, 7.26], [2.03, 4.92, 7.12], [8.78, 6.13, 8.28], [1.93, 6.27, 8.27], [10.76, 6.16, 8.6], [1.9, 8.2, 8.13], [8.76, 4.19, 8.1], [2.82, 1.15, 7.79], [7.8, 11.05, 7.94], [5.34, 0.02, 8.35], [7.13, 0.04, 8.93], [3.54, 12.29, 8.92], [7.7, 1.8, 8.74], [2.98, 10.53, 8.77], [10.78, 0.02, 9.61], [6.93, 6.25, 9.01], [3.68, 6.19, 9.13], [10.37, 1.72, 8.92], [0.31, 10.62, 9.01], [1.66, 3.03, 8.75], [8.95, 9.31, 9.23], [1.79, 9.23, 9.77], [8.83, 3.13, 9.72], [1.79, 0.53, 10.0], [8.98, 6.78, 10.12], [1.67, 5.4, 10.04], [8.95, 11.9, 10.01], [0.35, 8.09, 10.42], [10.28, 4.21, 10.41], [4.03, 0.09, 10.84], [6.68, 12.23, 10.82], [10.75, 6.11, 10.85], [2.99, 8.12, 10.78], [7.61, 4.27, 10.71], [3.31, 6.11, 11.03], [7.1, 6.24, 10.9], [5.27, 6.2, 11.28], [7.27, 8.12, 11.42], [3.47, 4.24, 11.48], [8.72, 1.86, 11.34], [1.96, 10.52, 11.36], [10.79, 0.05, 11.58], [2.02, 0.03, 11.99], [8.76, 12.35, 12.0], [2.34, 1.9, 12.14], [8.45, 10.45, 12.08], [5.38, 12.35, 12.3], [1.4, 6.25, 12.24], [9.63, 6.03, 12.4], [5.09, 1.91, 12.51], [5.72, 10.44, 12.53], [7.24, 3.15, 13.01], [3.55, 9.22, 13.0], [7.21, 9.23, 13.03], [3.59, 3.1, 13.04], [7.2, 0.49, 13.1], [3.62, 6.61, 13.05], [7.19, 5.78, 12.99], [3.59, 11.85, 13.1], [5.74, 8.08, 13.69], [5.07, 4.27, 13.69], [9.48, 0.0, 13.84], [1.33, 0.0, 13.84], [5.41, 6.17, 13.96], [8.48, 8.08, 14.03], [2.34, 4.27, 14.03], [8.88, 6.17, 14.19], [1.94, 6.17, 14.19], [10.81, 6.17, 14.61], [2.0, 8.08, 14.62], [8.81, 4.27, 14.62], [3.41, 1.91, 14.65], [7.41, 10.44, 14.65], [5.41, 0.0, 14.65], [7.34, 0.0, 15.08], [3.47, 0.0, 15.08], [7.74, 1.91, 15.23], [3.07, 10.44, 15.23], [10.81, 0.0, 15.31], [6.74, 6.17, 15.42], [4.07, 6.17, 15.42], [10.48, 1.91, 15.58], [0.34, 10.44, 15.58], [1.8, 3.09, 16.19], [9.01, 9.26, 16.19], [1.8, 9.26, 16.19], [9.01, 3.09, 16.19], [1.8, 0.43, 16.19], [9.01, 6.6, 16.19], [1.8, 5.75, 16.19], [9.01, 11.92, 16.19], [0.34, 8.08, 16.81], [10.48, 4.27, 16.81], [4.07, 0.0, 16.96], [6.74, 0.0, 16.96], [10.81, 6.17, 17.08], [3.07, 8.08, 17.15], [7.74, 4.27, 17.15], [3.47, 6.17, 17.31], [7.34, 6.17, 17.31], [5.41, 6.17, 17.73], [7.41, 8.08, 17.74], [3.41, 4.27, 17.74], [8.81, 1.91, 17.77], [2.0, 10.44, 17.77], [10.81, 0.0, 17.78], [1.94, 0.0, 18.2], [8.88, 0.0, 18.2], [2.34, 1.91, 18.35], [8.48, 10.44, 18.35], [5.41, 0.0, 18.43], [1.33, 6.17, 18.55], [9.48, 6.17, 18.55], [5.07, 1.91, 18.7], [5.74, 10.44, 18.7], [7.21, 3.09, 19.31], [3.6, 9.26, 19.31], [7.21, 9.26, 19.31], [3.6, 3.09, 19.31], [7.21, 0.43, 19.31], [3.6, 6.6, 19.31], [7.21, 5.75, 19.31], [3.6, 11.92, 19.31], [5.74, 8.08, 19.93], [5.07, 4.27, 19.93], [9.48, 0.0, 20.08], [1.33, 0.0, 20.08], [5.41, 6.17, 20.2], [8.48, 8.08, 20.28], [2.34, 4.27, 20.28], [8.88, 6.17, 20.43], [1.94, 6.17, 20.43], [0.01, 6.18, 20.84], [2.04, 8.08, 20.87], [8.83, 4.25, 20.84], [3.4, 1.93, 20.9], [7.41, 10.42, 20.9], [5.4, 0.01, 20.86], [7.38, 12.33, 21.3], [3.45, 0.01, 21.29], [7.75, 1.9, 21.47], [3.08, 10.45, 21.48], [10.8, 12.34, 21.6], [6.8, 6.17, 21.67], [4.11, 6.18, 21.7], [10.5, 1.91, 21.78], [0.34, 10.42, 21.79], [1.8, 3.07, 22.44], [9.04, 9.3, 22.43], [1.78, 9.27, 22.4], [9.05, 3.06, 22.38], [1.8, 0.43, 22.45], [9.03, 6.69, 22.38], [1.85, 5.71, 22.42], [9.0, 11.93, 22.47], [0.36, 8.1, 23.07], [10.49, 4.25, 23.0], [4.02, 0.11, 23.21], [6.63, 12.29, 23.1], [10.78, 6.16, 23.37], [3.13, 8.13, 23.42], [7.72, 4.22, 23.33], [3.39, 6.27, 23.56], [7.52, 6.1, 23.56], [5.43, 6.26, 23.98], [7.57, 8.09, 24.13], [3.38, 4.28, 24.09], [8.84, 1.94, 24.02], [2.05, 10.39, 24.01], [0.08, 12.32, 23.97], [2.1, 12.25, 24.52], [9.11, 0.14, 24.69], [2.34, 1.9, 24.77], [8.59, 10.54, 24.86], [5.45, 0.01, 24.58], [1.4, 6.14, 24.71], [9.42, 6.11, 24.63], [5.1, 1.97, 24.95], [5.8, 10.4, 24.88], [7.29, 3.12, 25.5], [3.58, 9.29, 25.59], [7.22, 9.35, 25.44], [3.67, 3.06, 25.46], [7.08, 0.45, 25.64], [3.63, 6.63, 25.58], [7.19, 5.61, 25.48], [3.84, 11.85, 25.57], [5.81, 8.12, 26.22], [5.01, 4.31, 26.27], [9.63, 0.51, 26.37], [1.41, 12.03, 26.24], [5.49, 6.21, 26.03], [1.93, 3.43, 37.42], [4.51, 1.84, 37.42], [4.52, 5.03, 37.42], [1.87, 6.52, 37.67], [5.47, 6.52, 35.17], [2.74, 1.83, 35.18], [2.73, 5.03, 35.18], [5.43, 3.43, 35.19], [1.9, 3.43, 32.87], [4.51, 1.89, 32.87], [4.52, 4.97, 32.87], [1.84, 6.52, 32.87], [5.46, 6.46, 30.65], [2.76, 2.04, 30.63], [2.55, 5.06, 30.55], [5.48, 3.37, 30.61], [1.99, 3.4, 27.86], [4.47, 1.91, 28.31], [4.38, 4.95, 28.53], [1.67, 6.03, 26.81], [1.93, 9.6, 37.42], [4.51, 8.01, 37.42], [4.52, 11.2, 37.42], [1.87, 0.35, 37.67], [5.47, 0.35, 35.17], [2.74, 8.0, 35.18], [2.73, 11.21, 35.18], [5.43, 9.6, 35.19], [1.9, 9.6, 32.87], [4.51, 8.06, 32.87], [4.52, 11.14, 32.87], [1.84, 0.34, 32.87], [5.35, 0.36, 30.64], [2.71, 8.05, 30.69], [2.66, 11.07, 30.44], [5.4, 9.63, 30.51], [1.37, 8.27, 28.29], [4.3, 7.81, 28.5], [4.53, 11.36, 28.31], [1.95, 0.46, 28.07], [7.33, 3.43, 37.42], [9.92, 1.84, 37.42], [9.93, 5.03, 37.42], [7.28, 6.52, 37.67], [0.06, 6.52, 35.17], [8.14, 1.83, 35.18], [8.14, 5.03, 35.18], [0.02, 3.43, 35.19], [7.3, 3.43, 32.87], [9.92, 1.89, 32.87], [9.93, 4.97, 32.87], [7.24, 6.52, 32.87], [10.75, 6.61, 30.43], [8.36, 1.6, 30.58], [8.29, 4.98, 30.68], [0.11, 3.43, 30.44], [7.52, 3.27, 28.59], [10.12, 1.93, 28.17], [9.95, 4.91, 28.16], [7.39, 6.27, 28.4], [7.33, 9.6, 37.42], [9.92, 8.01, 37.42], [9.93, 11.2, 37.42], [7.28, 0.35, 37.67], [0.06, 0.35, 35.17], [8.14, 8.0, 35.18], [8.14, 11.21, 35.18], [0.02, 9.6, 35.19], [7.3, 9.6, 32.87], [9.92, 8.06, 32.87], [9.93, 11.14, 32.87], [7.24, 0.34, 32.87], [0.11, 0.24, 30.45], [8.07, 8.1, 30.56], [8.18, 11.12, 30.61], [10.8, 9.59, 30.41], [7.19, 9.85, 28.25], [9.4, 8.17, 27.97], [9.74, 11.15, 28.19], [7.07, 0.4, 27.93]], "largest_force_eV_per_A": 0.032}, "notes_on_the_results": {"warnings": ["SrTa₄O₁₁'s bare levels, and so the dipole, are those of its partly filled plane, and may be far from a real surface's. So may the line-up, where the crystals hardly bond.", "The joined cell has rearranged, moving an atom of Sn in Ag₃Sn by 1.5 Å, and another search could end elsewhere.", "Alone, the slab of SrTa₄O₁₁ has rearranged, moving an atom of O by 2.9 Å. Its bare levels are that slab's, and the work is measured against it.", "The method joins the film to the table's slab again only where under 0.5 J/m² of work is left, so this joined cell is the search's own, and may not be the lowest. A lower one would have a higher work, and could have another line-up and dipole.", "The comparison with measurements had each search's own bare slabs and joined cell, so it doesn't test a work that is found this way."]}, "run_times": ["structure search with the learned potential PET-MAD and D3 (272 atoms): 1,229 s on 16 vCPUs (AMD EPYC).", "r²SCAN+rVV10 potentials and edges of a bulk crystal in our DFT code (32 atoms): 9 s on 16 vCPUs (AMD EPYC).", "HSE06 band edges of a bulk crystal in our DFT code (32 atoms): 24 s on 60 vCPUs (AMD EPYC).", "r²SCAN+rVV10 relaxation of a slab in our DFT code, 7 runs (80 to 272 atoms): 152 to 2,683 s each on 16 vCPUs (AMD EPYC, Intel Xeon).", "r²SCAN+rVV10 single point of a slab in our DFT code, 3 runs (272 atoms): 430 to 873 s each on 60 vCPUs (AMD EPYC, Intel Xeon).", "r²SCAN+rVV10 single point of a slab in our DFT code, 4 runs (80 to 192 atoms): 116 to 564 s each on 16 vCPUs (Intel Xeon).", "r²SCAN+rVV10 single point of the table's slab in our DFT code (192 atoms): 289 s on 16 vCPUs (Intel Xeon).", "HSE06 band edges of SrTa₄O₁₁, at listed points and over the zone, in our DFT code (32 atoms): 130 s on 16 vCPUs (Intel Xeon)."]}